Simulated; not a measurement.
{"formula": "La2Co3Sn", "space_group": "R-3m", "property": "Bader charges", "method": {"name": "r²SCAN, with Bader's analysis of the density", "program": "our DFT code", "known_error": "In our tests on over 100 crystals, our DFT code's and VASP's mean charges of an element differed by 0.01 e in the median, and by about 0.3 e at most, in perchlorates, where our DFT code's match a calculation with all the electrons."}, "notes": ["A Bader charge is not an oxidation state: in a salt it's usually smaller, and in an alloy it also counts how the atoms share the space.", "Our own script averages the atoms' charges, and gives any maximum of the density on a bond between two like atoms of a non-metal or metalloid to those atoms.", "Electrons between the atoms, as in an electride, count as an atom's unless the density has a maximum there.", "The values leave out spin–orbit coupling.", "The remaining notes are on the crystal's structure and ground state.", "r²SCAN can give a metal moments that are too large, or that the real one lacks, and can choose the wrong order."], "caution": "The crystal's structure or ground state is in some doubt; see the notes after the results.", "structure": {"cell": {"a": 5.419, "c": 14.192}, "sites": [["La", "6c", 0, 0, 0.3893], ["Co", "9d", 0.5, 0, 0.5], ["Sn", "3a", 0, 0, 0]], "relaxed_in": "r²SCAN", "starting_structure": "a guess, made by putting other elements into a known structure and scaling its cell"}, "values": {"mean_charges_e": {"La": 1.16, "Co": -0.5, "Sn": -0.83}, "mean_basin_volumes_Å3": {"La": 21.6, "Co": 17.5, "Sn": 24.7}}, "ground_state": {"method": "r²SCAN", "program": "our DFT code", "energy_above_hull_meV_per_atom": 309, "magnetic_order": "ferromagnetic"}, "notes_on_the_results": {"notes": ["The remaining notes are on the crystal's structure and ground state.", "The crystal's relaxation moved far from the starting structure."]}, "run_times": {"this_property": ["Our DFT code, r²SCAN single point with Bader charges (6 atoms, 800 k-points, spin-polarised): 78 s on 4 vCPUs (AMD EPYC)."]}}